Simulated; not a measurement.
{"series": "Thermal ALD from Rh(acac)3 and SiH4", "what_changes": "the film or its face", "about": "These values are gathered from the members' own records, and the series may have further members that aren't given here. A pair of members is compared in the methods that have both. The methods disagree on it if two put it in opposite orders, each by more than any stated margin, and it's otherwise too close to tell if one is within that margin. Signs are counted likewise. A percentage is null where the mean size is within the margin. Agreement between methods doesn't show that they're right.", "quantities": [{"quantity": "the lowest temperature at which one dose of the precursor by itself leaves a C atom a nm² in broken ligands, in K", "methods_and_checks": ["Our own mean-field simulations of thermal ALD on one face of the film, every 25 °C from 50 to 650 °C, with rate constants from plane-wave DFT: rev-vdW-DF2's structures and vibrations, and each functional's single points. Doses are 10 Pa of the precursor for 2 s and 100 Pa of each co-reactant for 10 s. optB88-vdW is close kin to rev-vdW-DF2, and RPBE has no dispersion, which can give a molecule a false barrier to landing. The model has only the film's own surface and buries free carbon only where a quantity says so, so it can miss the decomposition that ends a real window. It assumes that by-products never return, so that an uphill cycle can run, that a dose of Si or B limits itself, and that just one layer of a compound film can react in a cycle, and mixes freely. It also assumes that H and a co-reactant's own species don't crowd the precursor's, though in DFT's layers they do. Many windows rest on that, so a note gives rev-vdW-DF2's value with shared crowding where it differs. Each cycle has its own list of steps, whose choice can change a carbon-bearing precursor's growth hundreds of times, and decide whether there is any. A full layer can jam, since a step's products need their whole size in it, which can give a false lack of growth. Growth can be very sensitive to those sizes: making one residue 7% smaller cut one cycle's a hundredfold, and giving fragments that differ only in H their own sizes, in place of one, moved some onsets by over 200 K, in several functionals alike. Growth counts as the film's where it's near its composition, the precursor doesn't go on depositing with its residues, and no one foreign solid stays favoured, with over one atom a nm² of its foreign elements on the face, through all the doses (in unlimited growth, the precursor's) of the last cycle, or of most of the last ones where they swing. One usually is after some dose, so a real film may be impure. Growth doesn't count as self-limited where a longer dose of the precursor, or of a co-reactant with Al or Zn, was found to raise the deposit steeply, to several layers. All four functionals put every checked deposition from a halide, a carbonyl or RuO4 too far uphill, by about half of its enthalpy's mean size, so a lack of growth, or etching, may be false even where they agree. This model missed our pass mark against published processes (70% of each outcome right, and temperatures within 50 K, better than guessing their median and 75% in order). So did an earlier version, whose cases guided its changes. It ran at its own doses, on flat faces, and is fitted to no case, but wasn't built blind to any. Growth counted, self-limited or not, at any temperature that the paper tried, unless one foreign solid stayed favoured. The figures are rev-vdW-DF2's. Its new cases are too few for a pass. Of 6 processes that grew the metal, it grew it in 3, but all of those are just old cases with one more dose. In 6 that grew an oxide or a nitride, it grew no metal, but nothing else either. For 7 precursors, its temperatures of decomposition were a mean 219 K from the published ones (42% of the absolute temperature; +162 K with its sign), or 120 K (23%; +40 K) if their carbon can become graphite, against 85 K for guessing their median. Many of the published ones are only upper bounds, and one is disputed. On the old cases, which are no test of the changes, it grew the metal in 19 of the 24 that did (RPBE in 4, and rev-vdW-DF2 in 2 if every adsorbate crowds every other), and wrongly in 3 of the 11 that didn't. It was off by 78 K (16%; +58 K) in 18 lowest reported temperatures of growth, against 47 K for guessing, and by 267 K (50%; +255 K) in 8 of decomposition, or 126 K (24%; +37 K) with graphite, against 86 K. Temperatures outside 50 to 650 °C count as those ends, and without graphite 9 of the 15 precursors didn't decompose below 650 °C. Most of the processes that grew the metal burn the ligands of Ru, Rh or Ir, and none confirms the model's growth from a chloride, or of a silicide or an aluminide. The model also missed our pass mark on published processes for Co, Cu, Ni, Pt, W and four nitrides, with no silicide or aluminide among them. They were listed beforehand, but the model was then changed after runs on closely related cycles, and a few weren't calculated. In rev-vdW-DF2 it grew the metal in 13 of 15 that did (7 if every adsorbate crowds every other, and 4 in RPBE), though two of those were only a Cu precursor's own decomposition. The count stayed at 13 until more of nitrogen's steps were added, which made it 14, but that came after these results had been seen, so the gain is no test. It grew the metal in just 2 of 12 more that had been set aside as poorer tests. It grew a conducting nitride in 2 of 10 that did, and only from 450 °C. Of 28 that gave an oxide, another nitride or nothing, it wrongly grew the conductor in 11 (4 with that crowding), and nothing in 14. With O₂ or O₃ as the only co-reactant, all 12 processes of Co, Cu, Ni and W really gave oxides, but it gave the metal in 7. It was off by a mean 122 K (23% of the absolute temperature; +89 K with its sign) in 11 lowest reported temperatures of growth, most of all on the nitrides, against 79 K for guessing their median. In 11 temperatures of decomposition, many only bounds and none on Cu or Ni, it was off by 264 K (51%; +264 K), or 135 K (26%; +84 K) with graphite, against 66 K. Those figures count as 650 °C the 2 that didn't grow below that, and the 7 that didn't decompose (1 with graphite)."], "members": [{"member": "MnP-type RhSi(011)", "note": "None up to 923 K in RPBE. Perhaps lower in rev-vdW-DF2, r²SCAN+rVV10 and optB88-vdW. Any metal from the precursor by itself grows at this compound face's rates, though it would soon cover the face, so such growth may be false. The precursor's carbon has no sink in the model's main runs, so any that stays shuts the face, and limits the growth by assumption. A lack of deposition by the precursor alone, or a window's upper end, is therefore no sign that it's stable. In the other limit, if its carbon can also become graphite with no barrier, which may be too easy, the precursor alone first goes on depositing at 375 °C in rev-vdW-DF2. Only bare C atoms and chains become graphite, so any other fragments can jam the face, and delay that by over 100 K.", "rev-vdW-DF2": 323.0, "r²SCAN+rVV10": 323.0, "optB88-vdW": 323.0}, {"member": "Rh(100)", "note": "None up to 923 K in RPBE. Perhaps lower in rev-vdW-DF2, r²SCAN+rVV10 and optB88-vdW. The precursor's carbon has no sink in the model's main runs, so any that stays shuts the face, and limits the growth by assumption. A lack of deposition by the precursor alone, or a window's upper end, is therefore no sign that it's stable. In the other limit, if its carbon can also become graphite with no barrier, which may be too easy, the precursor alone first goes on depositing at 225 °C in rev-vdW-DF2. Only bare C atoms and chains become graphite, so any other fragments can jam the face, and delay that by over 100 K.", "rev-vdW-DF2": 323.0, "r²SCAN+rVV10": 323.0, "optB88-vdW": 323.0}, {"member": "Rh(111)", "note": "None up to 923 K in RPBE. Perhaps lower in rev-vdW-DF2, r²SCAN+rVV10 and optB88-vdW. The precursor's carbon has no sink in the model's main runs, so any that stays shuts the face, and limits the growth by assumption. A lack of deposition by the precursor alone, or a window's upper end, is therefore no sign that it's stable. In the other limit, if its carbon can also become graphite with no barrier, which may be too easy, the precursor alone first goes on depositing at 225 °C in rev-vdW-DF2. Only bare C atoms and chains become graphite, so any other fragments can jam the face, and delay that by over 100 K.", "rev-vdW-DF2": 323.0, "r²SCAN+rVV10": 323.0, "optB88-vdW": 323.0}, {"member": "Rh(211)", "note": "None up to 923 K in RPBE. Perhaps lower in rev-vdW-DF2, r²SCAN+rVV10 and optB88-vdW. In the model all sites are alike, and each fragment and top has the best place that was found, so on this face every site can act as the step's edge, and the terraces have no paths of their own. The precursor's carbon has no sink in the model's main runs, so any that stays shuts the face, and limits the growth by assumption. A lack of deposition by the precursor alone, or a window's upper end, is therefore no sign that it's stable. In the other limit, if its carbon can also become graphite with no barrier, which may be too easy, the precursor alone first goes on depositing at 200 °C in rev-vdW-DF2. Only bare C atoms and chains become graphite, so any other fragments can jam the face, and delay that by over 100 K. Near or below the simulated amounts of C*, DFT's layers rebuild the face or react, so their saturation is unsure, and a real face may go on reacting.", "rev-vdW-DF2": 323.0, "r²SCAN+rVV10": 323.0, "optB88-vdW": 323.0}], "agreement": {"margin": 25.0, "all methods": {"on_each_member's_sign": {"agree": 4, "disagree": 0}, "on_each_pair's_order": {"agree": 0, "disagree": 0, "too_close_to_tell": 6}}, "r²SCAN+rVV10 against rev-vdW-DF2": {"on_each_member's_sign": {"agree": 4, "disagree": 0}, "on_each_pair's_order": {"agree": 0, "disagree": 0, "too_close_to_tell": 6}, "mean_difference": 0.0, "mean_absolute_difference_as_percent_of_the_mean_size": 0.0, "mean_absolute_difference_in_changes_between_members_as_percent_of_their_mean_size": null}, "optB88-vdW against rev-vdW-DF2": {"on_each_member's_sign": {"agree": 4, "disagree": 0}, "on_each_pair's_order": {"agree": 0, "disagree": 0, "too_close_to_tell": 6}, "mean_difference": 0.0, "mean_absolute_difference_as_percent_of_the_mean_size": 0.0, "mean_absolute_difference_in_changes_between_members_as_percent_of_their_mean_size": null}}}, {"quantity": "the lowest temperature at which the precursor by itself goes on depositing if its carbon can also become graphite with no barrier, in K", "methods_and_checks": ["Our own mean-field simulations of thermal ALD on one face of the film, every 25 °C from 50 to 650 °C, with rate constants from plane-wave DFT: rev-vdW-DF2's structures and vibrations, and each functional's single points. Doses are 10 Pa of the precursor for 2 s and 100 Pa of each co-reactant for 10 s. optB88-vdW is close kin to rev-vdW-DF2, and RPBE has no dispersion, which can give a molecule a false barrier to landing. The model has only the film's own surface and buries free carbon only where a quantity says so, so it can miss the decomposition that ends a real window. It assumes that by-products never return, so that an uphill cycle can run, that a dose of Si or B limits itself, and that just one layer of a compound film can react in a cycle, and mixes freely. It also assumes that H and a co-reactant's own species don't crowd the precursor's, though in DFT's layers they do. Many windows rest on that, so a note gives rev-vdW-DF2's value with shared crowding where it differs. Each cycle has its own list of steps, whose choice can change a carbon-bearing precursor's growth hundreds of times, and decide whether there is any. A full layer can jam, since a step's products need their whole size in it, which can give a false lack of growth. Growth can be very sensitive to those sizes: making one residue 7% smaller cut one cycle's a hundredfold, and giving fragments that differ only in H their own sizes, in place of one, moved some onsets by over 200 K, in several functionals alike. Growth counts as the film's where it's near its composition, the precursor doesn't go on depositing with its residues, and no one foreign solid stays favoured, with over one atom a nm² of its foreign elements on the face, through all the doses (in unlimited growth, the precursor's) of the last cycle, or of most of the last ones where they swing. One usually is after some dose, so a real film may be impure. Growth doesn't count as self-limited where a longer dose of the precursor, or of a co-reactant with Al or Zn, was found to raise the deposit steeply, to several layers. All four functionals put every checked deposition from a halide, a carbonyl or RuO4 too far uphill, by about half of its enthalpy's mean size, so a lack of growth, or etching, may be false even where they agree. This model missed our pass mark against published processes (70% of each outcome right, and temperatures within 50 K, better than guessing their median and 75% in order). So did an earlier version, whose cases guided its changes. It ran at its own doses, on flat faces, and is fitted to no case, but wasn't built blind to any. Growth counted, self-limited or not, at any temperature that the paper tried, unless one foreign solid stayed favoured. The figures are rev-vdW-DF2's. Its new cases are too few for a pass. Of 6 processes that grew the metal, it grew it in 3, but all of those are just old cases with one more dose. In 6 that grew an oxide or a nitride, it grew no metal, but nothing else either. For 7 precursors, its temperatures of decomposition were a mean 219 K from the published ones (42% of the absolute temperature; +162 K with its sign), or 120 K (23%; +40 K) if their carbon can become graphite, against 85 K for guessing their median. Many of the published ones are only upper bounds, and one is disputed. On the old cases, which are no test of the changes, it grew the metal in 19 of the 24 that did (RPBE in 4, and rev-vdW-DF2 in 2 if every adsorbate crowds every other), and wrongly in 3 of the 11 that didn't. It was off by 78 K (16%; +58 K) in 18 lowest reported temperatures of growth, against 47 K for guessing, and by 267 K (50%; +255 K) in 8 of decomposition, or 126 K (24%; +37 K) with graphite, against 86 K. Temperatures outside 50 to 650 °C count as those ends, and without graphite 9 of the 15 precursors didn't decompose below 650 °C. Most of the processes that grew the metal burn the ligands of Ru, Rh or Ir, and none confirms the model's growth from a chloride, or of a silicide or an aluminide. The model also missed our pass mark on published processes for Co, Cu, Ni, Pt, W and four nitrides, with no silicide or aluminide among them. They were listed beforehand, but the model was then changed after runs on closely related cycles, and a few weren't calculated. In rev-vdW-DF2 it grew the metal in 13 of 15 that did (7 if every adsorbate crowds every other, and 4 in RPBE), though two of those were only a Cu precursor's own decomposition. The count stayed at 13 until more of nitrogen's steps were added, which made it 14, but that came after these results had been seen, so the gain is no test. It grew the metal in just 2 of 12 more that had been set aside as poorer tests. It grew a conducting nitride in 2 of 10 that did, and only from 450 °C. Of 28 that gave an oxide, another nitride or nothing, it wrongly grew the conductor in 11 (4 with that crowding), and nothing in 14. With O₂ or O₃ as the only co-reactant, all 12 processes of Co, Cu, Ni and W really gave oxides, but it gave the metal in 7. It was off by a mean 122 K (23% of the absolute temperature; +89 K with its sign) in 11 lowest reported temperatures of growth, most of all on the nitrides, against 79 K for guessing their median. In 11 temperatures of decomposition, many only bounds and none on Cu or Ni, it was off by 264 K (51%; +264 K), or 135 K (26%; +84 K) with graphite, against 66 K. Those figures count as 650 °C the 2 that didn't grow below that, and the 7 that didn't decompose (1 with graphite)."], "members": [{"member": "MnP-type RhSi(011)", "note": "No temperature can be given in RPBE. Any metal from the precursor by itself grows at this compound face's rates, though it would soon cover the face, so such growth may be false. The precursor's carbon has no sink in the model's main runs, so any that stays shuts the face, and limits the growth by assumption. A lack of deposition by the precursor alone, or a window's upper end, is therefore no sign that it's stable. In the other limit, if its carbon can also become graphite with no barrier, which may be too easy, the precursor alone first goes on depositing at 375 °C in rev-vdW-DF2. Only bare C atoms and chains become graphite, so any other fragments can jam the face, and delay that by over 100 K.", "rev-vdW-DF2": 648.0, "r²SCAN+rVV10": 923.0, "optB88-vdW": 923.0}, {"member": "Rh(100)", "note": "No temperature can be given in RPBE. The precursor's carbon has no sink in the model's main runs, so any that stays shuts the face, and limits the growth by assumption. A lack of deposition by the precursor alone, or a window's upper end, is therefore no sign that it's stable. In the other limit, if its carbon can also become graphite with no barrier, which may be too easy, the precursor alone first goes on depositing at 225 °C in rev-vdW-DF2. Only bare C atoms and chains become graphite, so any other fragments can jam the face, and delay that by over 100 K.", "rev-vdW-DF2": 498.0, "r²SCAN+rVV10": 523.0, "optB88-vdW": 473.0}, {"member": "Rh(111)", "note": "No temperature can be given in RPBE. The precursor's carbon has no sink in the model's main runs, so any that stays shuts the face, and limits the growth by assumption. A lack of deposition by the precursor alone, or a window's upper end, is therefore no sign that it's stable. In the other limit, if its carbon can also become graphite with no barrier, which may be too easy, the precursor alone first goes on depositing at 225 °C in rev-vdW-DF2. Only bare C atoms and chains become graphite, so any other fragments can jam the face, and delay that by over 100 K.", "rev-vdW-DF2": 498.0, "r²SCAN+rVV10": 498.0, "optB88-vdW": 473.0}, {"member": "Rh(211)", "note": "No temperature can be given in RPBE. In the model all sites are alike, and each fragment and top has the best place that was found, so on this face every site can act as the step's edge, and the terraces have no paths of their own. The precursor's carbon has no sink in the model's main runs, so any that stays shuts the face, and limits the growth by assumption. A lack of deposition by the precursor alone, or a window's upper end, is therefore no sign that it's stable. In the other limit, if its carbon can also become graphite with no barrier, which may be too easy, the precursor alone first goes on depositing at 200 °C in rev-vdW-DF2. Only bare C atoms and chains become graphite, so any other fragments can jam the face, and delay that by over 100 K. Near or below the simulated amounts of C*, DFT's layers rebuild the face or react, so their saturation is unsure, and a real face may go on reacting.", "rev-vdW-DF2": 473.0, "r²SCAN+rVV10": 523.0, "optB88-vdW": 473.0}], "agreement": {"margin": 25.0, "all methods": {"on_each_member's_sign": {"agree": 4, "disagree": 0}, "on_each_pair's_order": {"agree": 3, "disagree": 0, "too_close_to_tell": 3}}, "r²SCAN+rVV10 against rev-vdW-DF2": {"on_each_member's_sign": {"agree": 4, "disagree": 0}, "on_each_pair's_order": {"agree": 3, "disagree": 0, "too_close_to_tell": 3}, "mean_difference": 87.5, "mean_absolute_difference_as_percent_of_the_mean_size": 16.5, "mean_absolute_difference_in_changes_between_members_as_percent_of_their_mean_size": 161.9}, "optB88-vdW against rev-vdW-DF2": {"on_each_member's_sign": {"agree": 4, "disagree": 0}, "on_each_pair's_order": {"agree": 3, "disagree": 0, "too_close_to_tell": 3}, "mean_difference": 56.2, "mean_absolute_difference_as_percent_of_the_mean_size": 15.4, "mean_absolute_difference_in_changes_between_members_as_percent_of_their_mean_size": 176.2}}}, {"quantity": "the width of the film's window of self-limited growth up to 400 °C, in K (25 for each temperature in it)", "methods_and_checks": ["Our own mean-field simulations of thermal ALD on one face of the film, every 25 °C from 50 to 650 °C, with rate constants from plane-wave DFT: rev-vdW-DF2's structures and vibrations, and each functional's single points. Doses are 10 Pa of the precursor for 2 s and 100 Pa of each co-reactant for 10 s. optB88-vdW is close kin to rev-vdW-DF2, and RPBE has no dispersion, which can give a molecule a false barrier to landing. The model has only the film's own surface and buries free carbon only where a quantity says so, so it can miss the decomposition that ends a real window. It assumes that by-products never return, so that an uphill cycle can run, that a dose of Si or B limits itself, and that just one layer of a compound film can react in a cycle, and mixes freely. It also assumes that H and a co-reactant's own species don't crowd the precursor's, though in DFT's layers they do. Many windows rest on that, so a note gives rev-vdW-DF2's value with shared crowding where it differs. Each cycle has its own list of steps, whose choice can change a carbon-bearing precursor's growth hundreds of times, and decide whether there is any. A full layer can jam, since a step's products need their whole size in it, which can give a false lack of growth. Growth can be very sensitive to those sizes: making one residue 7% smaller cut one cycle's a hundredfold, and giving fragments that differ only in H their own sizes, in place of one, moved some onsets by over 200 K, in several functionals alike. Growth counts as the film's where it's near its composition, the precursor doesn't go on depositing with its residues, and no one foreign solid stays favoured, with over one atom a nm² of its foreign elements on the face, through all the doses (in unlimited growth, the precursor's) of the last cycle, or of most of the last ones where they swing. One usually is after some dose, so a real film may be impure. Growth doesn't count as self-limited where a longer dose of the precursor, or of a co-reactant with Al or Zn, was found to raise the deposit steeply, to several layers. All four functionals put every checked deposition from a halide, a carbonyl or RuO4 too far uphill, by about half of its enthalpy's mean size, so a lack of growth, or etching, may be false even where they agree. This model missed our pass mark against published processes (70% of each outcome right, and temperatures within 50 K, better than guessing their median and 75% in order). So did an earlier version, whose cases guided its changes. It ran at its own doses, on flat faces, and is fitted to no case, but wasn't built blind to any. Growth counted, self-limited or not, at any temperature that the paper tried, unless one foreign solid stayed favoured. The figures are rev-vdW-DF2's. Its new cases are too few for a pass. Of 6 processes that grew the metal, it grew it in 3, but all of those are just old cases with one more dose. In 6 that grew an oxide or a nitride, it grew no metal, but nothing else either. For 7 precursors, its temperatures of decomposition were a mean 219 K from the published ones (42% of the absolute temperature; +162 K with its sign), or 120 K (23%; +40 K) if their carbon can become graphite, against 85 K for guessing their median. Many of the published ones are only upper bounds, and one is disputed. On the old cases, which are no test of the changes, it grew the metal in 19 of the 24 that did (RPBE in 4, and rev-vdW-DF2 in 2 if every adsorbate crowds every other), and wrongly in 3 of the 11 that didn't. It was off by 78 K (16%; +58 K) in 18 lowest reported temperatures of growth, against 47 K for guessing, and by 267 K (50%; +255 K) in 8 of decomposition, or 126 K (24%; +37 K) with graphite, against 86 K. Temperatures outside 50 to 650 °C count as those ends, and without graphite 9 of the 15 precursors didn't decompose below 650 °C. Most of the processes that grew the metal burn the ligands of Ru, Rh or Ir, and none confirms the model's growth from a chloride, or of a silicide or an aluminide. The model also missed our pass mark on published processes for Co, Cu, Ni, Pt, W and four nitrides, with no silicide or aluminide among them. They were listed beforehand, but the model was then changed after runs on closely related cycles, and a few weren't calculated. In rev-vdW-DF2 it grew the metal in 13 of 15 that did (7 if every adsorbate crowds every other, and 4 in RPBE), though two of those were only a Cu precursor's own decomposition. The count stayed at 13 until more of nitrogen's steps were added, which made it 14, but that came after these results had been seen, so the gain is no test. It grew the metal in just 2 of 12 more that had been set aside as poorer tests. It grew a conducting nitride in 2 of 10 that did, and only from 450 °C. Of 28 that gave an oxide, another nitride or nothing, it wrongly grew the conductor in 11 (4 with that crowding), and nothing in 14. With O₂ or O₃ as the only co-reactant, all 12 processes of Co, Cu, Ni and W really gave oxides, but it gave the metal in 7. It was off by a mean 122 K (23% of the absolute temperature; +89 K with its sign) in 11 lowest reported temperatures of growth, most of all on the nitrides, against 79 K for guessing their median. In 11 temperatures of decomposition, many only bounds and none on Cu or Ni, it was off by 264 K (51%; +264 K), or 135 K (26%; +84 K) with graphite, against 66 K. Those figures count as 650 °C the 2 that didn't grow below that, and the 7 that didn't decompose (1 with graphite)."], "members": [{"member": "MnP-type RhSi(011)", "note": "Any metal from the precursor by itself grows at this compound face's rates, though it would soon cover the face, so such growth may be false. The precursor's carbon has no sink in the model's main runs, so any that stays shuts the face, and limits the growth by assumption. A lack of deposition by the precursor alone, or a window's upper end, is therefore no sign that it's stable. In the other limit, if its carbon can also become graphite with no barrier, which may be too easy, the precursor alone first goes on depositing at 375 °C in rev-vdW-DF2. Only bare C atoms and chains become graphite, so any other fragments can jam the face, and delay that by over 100 K. Growth counts as self-limited at 475 to 500 °C in rev-vdW-DF2, though it's unlimited at a lower temperature. Only thresholds tell the two apart, so it may still rise in step with the dose.", "rev-vdW-DF2": 0.0, "r²SCAN+rVV10": 0.0, "optB88-vdW": 0.0, "RPBE": 0.0}, {"member": "Rh(100)", "note": "The precursor's carbon has no sink in the model's main runs, so any that stays shuts the face, and limits the growth by assumption. A lack of deposition by the precursor alone, or a window's upper end, is therefore no sign that it's stable. In the other limit, if its carbon can also become graphite with no barrier, which may be too easy, the precursor alone first goes on depositing at 225 °C in rev-vdW-DF2. Only bare C atoms and chains become graphite, so any other fragments can jam the face, and delay that by over 100 K.", "rev-vdW-DF2": 0.0, "r²SCAN+rVV10": 0.0, "optB88-vdW": 0.0, "RPBE": 0.0}, {"member": "Rh(111)", "note": "The precursor's carbon has no sink in the model's main runs, so any that stays shuts the face, and limits the growth by assumption. A lack of deposition by the precursor alone, or a window's upper end, is therefore no sign that it's stable. In the other limit, if its carbon can also become graphite with no barrier, which may be too easy, the precursor alone first goes on depositing at 225 °C in rev-vdW-DF2. Only bare C atoms and chains become graphite, so any other fragments can jam the face, and delay that by over 100 K.", "rev-vdW-DF2": 0.0, "r²SCAN+rVV10": 0.0, "optB88-vdW": 0.0, "RPBE": 0.0}, {"member": "Rh(211)", "note": "In the model all sites are alike, and each fragment and top has the best place that was found, so on this face every site can act as the step's edge, and the terraces have no paths of their own. The precursor's carbon has no sink in the model's main runs, so any that stays shuts the face, and limits the growth by assumption. A lack of deposition by the precursor alone, or a window's upper end, is therefore no sign that it's stable. In the other limit, if its carbon can also become graphite with no barrier, which may be too easy, the precursor alone first goes on depositing at 200 °C in rev-vdW-DF2. Only bare C atoms and chains become graphite, so any other fragments can jam the face, and delay that by over 100 K. Near or below the simulated amounts of C* and Si*, DFT's layers rebuild the face or react, so their saturation is unsure, and a real face may go on reacting.", "rev-vdW-DF2": 0.0, "r²SCAN+rVV10": 0.0, "optB88-vdW": 0.0, "RPBE": 0.0}], "agreement": {"margin": 25.0, "all methods but RPBE": {"on_each_member's_sign": {"agree": 0, "disagree": 0, "too_close_to_tell": 4}, "on_each_pair's_order": {"agree": 0, "disagree": 0, "too_close_to_tell": 6}}, "all methods": {"on_each_member's_sign": {"agree": 0, "disagree": 0, "too_close_to_tell": 4}, "on_each_pair's_order": {"agree": 0, "disagree": 0, "too_close_to_tell": 6}}, "r²SCAN+rVV10 against rev-vdW-DF2": {"on_each_member's_sign": {"agree": 0, "disagree": 0, "too_close_to_tell": 4}, "on_each_pair's_order": {"agree": 0, "disagree": 0, "too_close_to_tell": 6}, "mean_difference": 0.0, "mean_absolute_difference_as_percent_of_the_mean_size": null, "mean_absolute_difference_in_changes_between_members_as_percent_of_their_mean_size": null}, "optB88-vdW against rev-vdW-DF2": {"on_each_member's_sign": {"agree": 0, "disagree": 0, "too_close_to_tell": 4}, "on_each_pair's_order": {"agree": 0, "disagree": 0, "too_close_to_tell": 6}, "mean_difference": 0.0, "mean_absolute_difference_as_percent_of_the_mean_size": null, "mean_absolute_difference_in_changes_between_members_as_percent_of_their_mean_size": null}, "RPBE against rev-vdW-DF2": {"on_each_member's_sign": {"agree": 0, "disagree": 0, "too_close_to_tell": 4}, "on_each_pair's_order": {"agree": 0, "disagree": 0, "too_close_to_tell": 6}, "mean_difference": 0.0, "mean_absolute_difference_as_percent_of_the_mean_size": null, "mean_absolute_difference_in_changes_between_members_as_percent_of_their_mean_size": null}}}]}